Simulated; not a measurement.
{"film": "amorphous In–Ga–Zn oxide (In:Ga:Zn = 1:3:2)", "defect": "one added Cl", "series": "Added Cl atoms in amorphous In–Ga–Zn oxide (In:Ga:Zn = 1:3:2), from site to site", "method": "Plane-wave PAW DFT in our DFT code, at the one k-point (¼, ¼, ¼) and at the film's own fixed lattice. r²SCAN found the structures, with the middle of a smooth cutoff at 330 eV in the searches and then at 540 eV. HSE06, DD-PBE0 and HISS are single points at those structures, at 510 eV. DD-PBE0 has 1/ε∞ = 0.294 of exact exchange, by the film's calculated ε∞, and HISS is a double range-separated hybrid. An even number of electrons was relaxed without spin, and then tested for a lower magnetic state in r²SCAN, but not in the hybrids. \"HSE06, relaxed\" is no single point, but has each structure converged again in HSE06. At each charge DFT relaxed starting structures about the site. Where a first round of those gave a form of the wanted sort, with an even number of electrons, a learned potential proposed more. The lowest form of that sort was taken, which needn't be the lowest in the cell. Where hops were searched, it then settled, step by step, into any lower minimum that it reaches with its charge kept, either over less than 0.2 eV or, if that minimum is no hop away, by a way no higher than its lowest hop. The film wasn't annealed about it. Only the ion Cl⁻ was searched, between the film's atoms or in the place of an O that it pushes out. The first starts lay within about 3.5 Å of the chosen O, and were followed wherever they relaxed to. A hop moves the defect by over 1.5 Å, or changes which anions are bonded to each other. It keeps its charge all the way, and in r²SCAN has a barrier back of at least 0.15 eV. Ways on which the charge leaves for a band weren't aimed at, and don't count. A move of under 2.5 Å counts only if the ion both loses a metal and gains one. Changing places with an O was hardly searched. A hop may only cross the void that it's in, and leaving that can take several times as much, so the lowest doesn't show how mobile it is. A hop's barrier is r²SCAN's highest saddle over the start, with no zero-point energy or correction for images. Where it has several, those within 0.1 eV of that one were tested too, and some lower ones, as where its prefactor is large. Its rate adds the waiting time over any of them that lengthens the wait by a quarter or more in some method. An untested one may still be the slowest. A rate is along that one way, and counts no time in any minimum but the start. A hop's end may fall further. A single hop may be undone, so these aren't the activation energies of diffusion. Climbing-image nudged elastic bands (NEBs) ran towards the likeliest neighbouring minima. A saddle was sought at each hump, and any that converged was relaxed down both sides, until saddles, or NEBs with no hump, joined the two ends, or a few rounds had run. The lowest hops found are given, with each sort of end in turn. Rates are from harmonic transition-state theory with quantum modes and no thermal expansion, times Skodje and Truhlar's tunnelling factor for a parabolic barrier. A prefactor is one saddle's rate divided by exp(−barrier/kT), so it includes the zero-point energy, which the barrier leaves out. Every method's rate has r²SCAN's prefactor, in which any other mode within 15 cm⁻¹ of zero counts as 15. The modes are the whole cell's, at the lower cutoff. Structures and charges are r²SCAN's. A way that was still unjoined after a few rounds of NEBs was dropped, unless those put it under every joined hop, in which case more were run. In, Ga and Zn count as bonded to O, F or N within 2.65, 2.35 and 2.5 Å, and to Cl within 0.35 more. Two anions are bonded within 2.1 Å, or 2.3 with Cl. A metal's count of O leaves out an added O₂. Its bond to O is broken or made if it passes that length by 0.15 Å on both sides.", "film's_making": "The film is modelled by 8 cubic, periodic and stoichiometric cells of 168 atoms, with no surface and no hydrogen of their own. A learned potential cooled each from a melt, at 10 K/ps from 1,900 to 700 K, at no pressure. r²SCAN relaxed the cells to zero pressure, though a cube keeps a shear stress of about 1 GPa, and aged them: it put a vacancy (neutral, and +2) or a proton at each O, or a hydride beside each metal atom, relaxed, undid that and relaxed again, and kept any form that was over 0.04 eV lower with no O–O or metal–metal bond. A wider search can still find lower ones. A sputtered or ALD film isn't made so, and its structure may differ.", "known_errors": "At 14 sites of seven such defects in two compositions, r²SCAN's search was repeated with about twice the starts and paths. Two, of F and Cl in an O's place, found lower starts and hadn't ended. Of the others' 14 lowest barriers, eight stayed within 0.05 eV, and six fell, by 3 to 23%, so a lower hop is often missed. Converged again in cells four times as large, in r²SCAN at the lower cutoff, 13 barriers moved by 0.06 eV (root mean square; 4% of their mean), and one of them by about 20%. Another, which moves 26 atoms, didn't converge there. At the same structures, 94 r²SCAN barriers, none of them O₂'s, differed in VASP by 0.05 eV (root mean square; 4% of their mean), and the oxide ion's by 9%. Against the RPA at the same structures, 131 barriers of F, Cl, N₂ and the oxide ion differed by 8% in r²SCAN, 4% in HSE06, 5% in DD-PBE0 and 14% in HISS (root mean squares, over their mean of 1.3 eV). These defects' prefactors weren't tested, and nor was the harmonic approximation.", "lab_check": "We know of no measured barrier or rate that is surely this defect's, so these values are unchecked.", "cell": {"atoms": "In12 Ga36 Zn24 O96", "side_Å": 12.84, "film's_density_g/cm³": 5.48}, "site": "cell 8, site 108, an O that was chosen at random, apart from its cell's others", "charges": [{"charge": "−1", "start": {"it_is": "a chloride ion", "its_anions": [{"atom": "Cl", "its_metals_(and_how_many_O_each_has)": "Ga at 2.35 Å (4 O), Ga at 2.55 Å (5 O)", "Bader_charge_e": -0.68}]}, "search": "42 relaxations at neighbouring places, 62 NEBs and 66 saddles, some of which may be the same", "hops": [{"hop": "Cl moves to another place", "its_move_Å": 5.33, "its_metals": {"kept": "none", "lost": "Ga2", "gained": "GaZn3"}, "saddles_on_the_way": 4, "film's_change": {"furthest_move": "Cl by 5.33 Å", "move_over_0.5_Å": "1 Cl, 13 O, 9 Zn and 1 Ga", "bonds_broken": "3 Ga–O and 13 Zn–O", "bonds_made": "1 In–O, 2 Ga–O and 9 Zn–O"}, "saddle": {"its_unstable_mode_moves_most": "Cl", "its_anions": [{"atom": "Cl", "its_metals_(and_how_many_O_each_has)": "Zn at 2.33 Å (4 O), Zn at 2.52 Å (4 O)", "Bader_charge_e": -0.66}], "atoms_within_3.5_Å_of_the_moving_Cl_xyz": "Cl 0.00 0.00 0.00; Zn 2.09 0.85 0.57; Zn 0.31 -2.12 1.33; O 1.58 -0.47 2.09; O -0.95 -2.42 -0.63; O -2.62 0.80 -0.39; Ga -2.43 -0.94 -1.01; O 0.67 2.34 -1.47; Ga -0.11 -1.90 -2.21; Ga 0.55 0.87 2.87; Zn 0.10 3.10 0.19; O 1.25 2.30 1.75; O 1.26 -0.94 -2.81; Zn -2.75 0.42 1.66; O -1.29 0.88 2.98; O -1.69 -1.08 -2.77; O 3.28 0.51 -0.90", "imaginary_wavenumber_cm⁻¹": 68}, "end": {"it_is": "a chloride ion", "its_anions": [{"atom": "Cl", "its_metals_(and_how_many_O_each_has)": "Ga at 2.50 Å (4 O), Zn at 2.57 Å (4 O), Zn at 2.58 Å (4 O), Zn at 2.83 Å (4 O)", "Bader_charge_e": -0.7}]}, "end_over_the_start_eV": {"r²SCAN": 0.73, "HSE06": 0.64, "DD-PBE0": 0.64, "HISS": 0.62, "HSE06, relaxed": 0.64}, "barrier_eV": {"r²SCAN": 1.92, "HSE06": 1.78, "DD-PBE0": 1.76, "HISS": 1.71, "HSE06, relaxed": 1.78}, "barrier's_range_across_methods": {"eV": 0.22, "percent_of_their_mean": 12}, "zero-point_change_eV": 0.05, "other_saddles_that_slow_it": [{"over_r²SCAN's_highest_eV": {"r²SCAN": -0.07, "HSE06": -0.09, "DD-PBE0": -0.09, "HISS": -0.13}, "imaginary_wavenumber_cm⁻¹": 49, "zero-point_change_eV": 0.08, "prefactor_THz": {"100 °C": 0.16, "250 °C": 0.23, "400 °C": 0.27}}], "rates": {"100 °C": {"prefactor_THz": 1.7, "log10_of_the_rate_per_second": {"r²SCAN": -14.0, "HSE06": -12.1, "DD-PBE0": -11.8, "HISS": -10.9, "HSE06, relaxed": -12.1}, "range_in_decades": 3.1}, "250 °C": {"prefactor_THz": 2.2, "log10_of_the_rate_per_second": {"r²SCAN": -6.6, "HSE06": -5.2, "DD-PBE0": -5.0, "HISS": -4.3, "HSE06, relaxed": -5.2}, "range_in_decades": 2.3}, "400 °C": {"prefactor_THz": 2.4, "log10_of_the_rate_per_second": {"r²SCAN": -2.5, "HSE06": -1.5, "DD-PBE0": -1.3, "HISS": -0.7, "HSE06, relaxed": -1.4}, "range_in_decades": 1.9}}, "notes": ["Its rates count the other saddle given too, while the barrier and the prefactor beside them are those of r²SCAN's highest alone. A height over it is from single points at both saddles, as the search left them, with spin tested only at a narrow gap. Relaxed HSE06 takes HSE06's.", "Much of the cell rearranges on the way, so its barrier and prefactor may depend strongly on the cell's size."]}, {"hop": "Cl moves to another place", "its_move_Å": 2.91, "its_metals": {"kept": "none", "lost": "Ga2", "gained": "InZn2"}, "saddles_on_the_way": 8, "film's_change": {"furthest_move": "Cl by 2.91 Å", "move_over_0.5_Å": "1 Cl, 26 O, 13 Zn, 2 In and 7 Ga", "bonds_broken": "2 In–O, 4 Ga–O and 12 Zn–O", "bonds_made": "4 In–O, 7 Ga–O and 8 Zn–O"}, "saddle": {"its_unstable_mode_moves_most": "O", "its_anions": [{"atom": "Cl", "its_metals_(and_how_many_O_each_has)": "Zn at 2.34 Å (3 O)", "Bader_charge_e": -0.69}], "moving_O's_metals": "Ga at 1.83 Å (5 O), In at 2.04 Å (5 O)", "atoms_within_3.5_Å_of_the_moving_O_xyz": "O 0.00 0.00 0.00; Ga 0.14 -1.78 -0.42; In 0.30 0.00 2.02; O 1.64 2.12 -0.63; O 0.33 -2.24 1.62; Cl -1.46 -0.10 -2.40; Ga 1.89 0.92 -1.98; Zn -2.59 1.06 -0.71; O 2.14 -2.00 -0.36; O -1.55 -2.51 -0.26; O 2.47 -0.41 1.77; O 0.46 2.12 2.24; Ga 1.26 3.03 0.93", "imaginary_wavenumber_cm⁻¹": 80}, "end": {"it_is": "a chloride ion", "its_anions": [{"atom": "Cl", "its_metals_(and_how_many_O_each_has)": "Zn at 2.32 Å (3 O), In at 2.61 Å (5 O), Zn at 2.69 Å (3 O)", "Bader_charge_e": -0.66}]}, "end_over_the_start_eV": {"r²SCAN": 1.25, "HSE06": 1.19, "DD-PBE0": 1.2, "HISS": 1.27}, "barrier_eV": {"r²SCAN": 2.06, "HSE06": 2.04, "DD-PBE0": 2.07, "HISS": 2.15, "HSE06, relaxed": 2.03}, "barrier's_range_across_methods": {"eV": 0.12, "percent_of_their_mean": 6}, "zero-point_change_eV": -0.02, "rates": {"100 °C": {"prefactor_THz": 56.0, "log10_of_the_rate_per_second": {"r²SCAN": -14.1, "HSE06": -13.8, "DD-PBE0": -14.2, "HISS": -15.3, "HSE06, relaxed": -13.7}, "range_in_decades": 1.6}, "250 °C": {"prefactor_THz": 56.0, "log10_of_the_rate_per_second": {"r²SCAN": -6.1, "HSE06": -5.9, "DD-PBE0": -6.2, "HISS": -7.0, "HSE06, relaxed": -5.8}, "range_in_decades": 1.1}, "400 °C": {"prefactor_THz": 55.0, "log10_of_the_rate_per_second": {"r²SCAN": -1.7, "HSE06": -1.5, "DD-PBE0": -1.7, "HISS": -2.3, "HSE06, relaxed": -1.5}, "range_in_decades": 0.9}}, "notes": ["At the end, relaxing in HSE06 led to another structure, with a move of 0.7 Å, so that has no value.", "Much of the cell rearranges on the way, so its barrier and prefactor may depend strongly on the cell's size."]}], "barriers_of_the_other_hops_that_were_found,_in_r²SCAN_at_the_lower_cutoff_eV": [2.08, 2.13, 2.47, 2.56, 3.26], "notes": ["While its hops were searched, it settled 0.32 eV under the first search's lowest form, in r²SCAN, and they start from there."]}], "note_on_the_runs": "A run of rough relaxations has up to four, with the time of all and the steps of the longest.", "run_times": ["rough r²SCAN relaxations of a search, in our DFT code, 12 runs (169 atoms): 290 to 2,325 s each on 4 vCPUs (AMD EPYC, Intel Xeon).", "rough r²SCAN bands, with their saddles and descents, in our DFT code, 62 runs (169 atoms): 307 to 7,580 s each on 4 vCPUs (AMD EPYC, Intel Xeon).", "r²SCAN saddle search and single point, in our DFT code, 2 runs (169 atoms): 250 to 334 s each on 8 vCPUs (AMD EPYC, Intel Xeon).", "single points in HSE06, DD-PBE0, HISS, with the search for lower states, in our DFT code, 4 runs (169 atoms): 39 to 56 s each on one H100.", "HSE06 saddle search and single point, in our DFT code, 2 runs (169 atoms): 29 to 31 s each on one H100.", "r²SCAN relaxation and single point, in our DFT code, 2 runs (169 atoms): 228 to 262 s each on 8 vCPUs (Intel Xeon).", "HSE06 relaxation and single point, in our DFT code, 2 runs (169 atoms): 22 to 24 s each on one H100.", "the whole cell's rough r²SCAN force constants, by finite differences, in our DFT code, 4 runs (169 atoms): 173 to 203 s each on one H100.", "single points in r²SCAN, HSE06, DD-PBE0, HISS, with the search for lower states, in our DFT code, 2 runs (169 atoms): 46 to 49 s each on one H100."]}